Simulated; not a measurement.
{"material": "amorphous Si₆₆Y₂₆Ti₈ oxide", "family": "silicate, aluminate and oxynitride glasses", "design": {"Al": 0, "Mg": 0, "Sr": 0, "La": 0, "Y": 26, "Sc": 0, "Ta": 0, "Ti": 8, "nitrogen": 0}, "nominal_atomic_percent": {"Si": 23.0, "Y": 9.06, "Ti": 2.79, "O": 65.16}, "method": "One small cell of this glass, which a learned potential quenched from the melt. r²SCAN in the DFT code relaxed the atoms without spin, in a cell whose volume the potential had set, and HSE06 was run on the result. A gap lies between a cell's highest filled and lowest empty levels at Γ, so tail and defect states count. The formation energy is from the elements' crystals and O₂ and N₂ molecules, with no correction. The quench is many orders of magnitude faster than any real melt's, and the glass has no hydrogen or pores, so a deposited film may be denser or lighter. This composition may crystallise or unmix when it is really melted.", "check_against_measurements": "None of these values has been checked against measurements.", "atoms_in_the_cell": {"O": 54, "Si": 19, "Ti": 2, "Y": 8}, "shows_crystalline_order": false, "formation_energy_ev_per_atom": -3.15, "r2scan_gap_ev": 4.302, "hse06_gap_ev": 5.683, "relaxation": {"converged": true, "steps": 8, "energy_change_ev": -0.115, "largest_force_left_ev_per_angstrom": 0.047}, "structure_from_the_learned_potential": {"cubic_cell_side_angstrom": 10.62, "positions_angstrom": {"O": [[4.873, 1.455, 7.861], [4.454, 0.172, 5.555], [2.432, 2.33, 7.491], [4.199, 3.963, 8.571], [6.95, 0.802, 6.422], [8.688, 5.12, 8.284], [0.799, 10.134, 1.816], [6.41, 4.595, 4.009], [9.489, 0.942, 5.972], [8.76, 0.079, 8.368], [8.79, 3.594, 3.124], [7.536, 9.911, 1.191], [0.346, 7.166, 3.312], [6.841, 6.057, 9.873], [4.664, 5.528, 0.755], [2.282, 7.564, 0.868], [3.055, 0.82, 1.778], [10.554, 3.786, 7.041], [5.631, 1.143, 1.02], [8.317, 4.087, 5.734], [5.578, 9.146, 8.307], [1.978, 10.175, 6.395], [0.11, 8.858, 7.799], [8.487, 7.411, 1.314], [2.057, 5.655, 6.685], [4.437, 7.253, 9.502], [10.542, 6.044, 5.528], [2.81, 8.889, 8.445], [4.022, 3.354, 3.42], [5.898, 7.876, 0.906], [3.673, 8.15, 5.66], [9.39, 8.464, 4.923], [4.362, 5.26, 5.319], [1.274, 3.794, 4.92], [5.991, 6.751, 7.076], [8.388, 2.559, 7.845], [8.447, 6.103, 4.062], [6.907, 8.444, 3.274], [9.797, 9.288, 10.204], [1.456, 1.246, 3.839], [5.358, 2.729, 5.602], [4.155, 9.909, 10.452], [2.669, 9.641, 3.854], [1.1, 0.333, 8.924], [8.788, 4.256, 0.541], [8.325, 1.731, 1.121], [8.102, 8.193, 8.231], [6.736, 8.787, 5.948], [4.065, 7.056, 3.221], [10.269, 6.493, 10.127], [2.134, 5.325, 2.592], [3.546, 1.842, 10.043], [7.126, 0.844, 3.295], [0.084, 2.591, 1.45]], "Si": [[4.248, 8.883, 9.214], [4.13, 0.781, 0.499], [7.071, 0.773, 1.708], [3.693, 2.445, 8.495], [8.028, 4.533, 4.208], [6.64, 8.198, 7.45], [4.968, 3.924, 4.555], [5.548, 6.609, 10.589], [3.252, 9.688, 5.399], [9.349, 9.172, 8.647], [9.793, 7.021, 4.416], [8.406, 1.106, 7.16], [7.254, 8.36, 1.687], [0.819, 4.81, 6.115], [1.497, 9.729, 7.969], [9.153, 3.107, 1.591], [8.911, 3.96, 7.239], [5.362, 1.298, 6.348], [1.962, 0.075, 2.811]], "Ti": [[8.705, 5.727, 10.05], [3.304, 6.392, 1.692]], "Y": [[7.94, 10.013, 4.655], [1.003, 1.742, 6.023], [2.349, 6.626, 4.512], [10.531, 0.659, 0.114], [1.975, 3.188, 2.839], [5.76, 7.143, 4.695], [0.109, 7.853, 1.142], [4.088, 5.754, 7.564]]}}, "structure_relaxed_by_dft": {"cubic_cell_side_angstrom": 10.62, "positions_angstrom": {"O": [[4.896, 1.432, 7.896], [4.452, 0.182, 5.576], [2.467, 2.29, 7.475], [4.219, 3.944, 8.561], [6.966, 0.816, 6.414], [8.676, 5.129, 8.284], [0.79, 10.135, 1.835], [6.417, 4.567, 4.013], [9.506, 0.931, 5.985], [8.748, 0.074, 8.361], [8.789, 3.558, 3.132], [7.514, 9.89, 1.177], [0.326, 7.161, 3.298], [6.808, 6.101, 9.847], [4.618, 5.526, 0.735], [2.265, 7.58, 0.925], [3.06, 0.809, 1.768], [10.571, 3.798, 7.049], [5.629, 1.148, 1.009], [8.337, 4.065, 5.737], [5.566, 9.133, 8.286], [1.971, 10.196, 6.392], [0.101, 8.874, 7.772], [8.453, 7.378, 1.273], [2.086, 5.641, 6.689], [4.407, 7.265, 9.5], [10.568, 6.055, 5.532], [2.799, 8.915, 8.435], [4.044, 3.326, 3.443], [5.85, 7.853, 0.951], [3.673, 8.161, 5.684], [9.383, 8.45, 4.925], [4.378, 5.25, 5.324], [1.293, 3.811, 4.922], [6.012, 6.746, 7.053], [8.419, 2.558, 7.864], [8.46, 6.08, 4.056], [6.93, 8.435, 3.273], [9.805, 9.29, 10.185], [1.478, 1.268, 3.822], [5.352, 2.734, 5.647], [4.166, 9.92, 10.428], [2.668, 9.647, 3.863], [1.086, 0.352, 8.914], [8.753, 4.265, 0.578], [8.343, 1.707, 1.108], [8.101, 8.206, 8.203], [6.715, 8.81, 5.938], [4.058, 7.112, 3.242], [10.232, 6.455, 10.139], [2.174, 5.348, 2.615], [3.529, 1.854, 10.05], [7.114, 0.842, 3.271], [0.085, 2.612, 1.441]], "Si": [[4.238, 8.885, 9.196], [4.136, 0.78, 0.487], [7.07, 0.756, 1.691], [3.712, 2.427, 8.491], [8.034, 4.514, 4.208], [6.631, 8.197, 7.433], [4.978, 3.91, 4.576], [5.522, 6.608, 10.586], [3.26, 9.696, 5.411], [9.342, 9.172, 8.633], [9.787, 7.012, 4.42], [8.416, 1.111, 7.161], [7.234, 8.342, 1.676], [0.833, 4.824, 6.123], [1.481, 9.743, 7.961], [9.151, 3.094, 1.594], [8.922, 3.973, 7.254], [5.375, 1.293, 6.371], [1.969, 0.082, 2.812]], "Ti": [[8.663, 5.72, 10.078], [3.323, 6.432, 1.709]], "Y": [[7.951, 10.008, 4.643], [1.019, 1.765, 6.01], [2.326, 6.647, 4.488], [10.537, 0.658, 0.12], [2.016, 3.225, 2.836], [5.757, 7.15, 4.695], [0.091, 7.823, 1.123], [4.101, 5.737, 7.575]]}}, "run_times": ["a learned potential's quench at 7 K/ps in LAMMPS, 4 melts to a run, 4 runs (399 atoms): 3,564 to 4,751 s each on 4 vCPUs (AMD EPYC).", "a learned potential's quench of 6 small cells in LAMMPS (80 atoms): 233 s on 4 vCPUs (AMD EPYC).", "r²SCAN relaxation, 6 runs (78 to 83 atoms): 28 to 97 s each on 16 vCPUs (AMD EPYC, Intel Xeon).", "r²SCAN single point, 6 runs (78 to 83 atoms): 6 to 13 s each on 16 vCPUs (AMD EPYC, Intel Xeon).", "HSE06 single point, 6 runs (78 to 83 atoms): 13 to 38 s each on 16 vCPUs (AMD EPYC, Intel Xeon)."]}